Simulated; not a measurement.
{"material": "P6/mmm YSi₂(11-20) on P2₁2₁2₁ Rb₂S₅(001)", "family": "metals on semiconductors and insulators", "design": {"substrate": "Rb2S5", "film": "YSi2 P6/mmm", "fit": 1}, "method": "One abrupt interface between two stoichiometric slabs in vacuum, at 0 K, with the film strained to the substrate. Indices are on the axes of each space group's standard setting. Each crystal was relaxed beforehand in r²SCAN+rVV10 in VASP. The learned potential PET-MAD ranked its faces and endings, and with D3 chose the arrangement, and but for magnetic metals and some other magnets set the film's thinning and inner displacements and each slab's far face, which DFT holds as they are. r²SCAN+rVV10 in our DFT code (PAW, 480 eV, dipole correction) relaxed up to 6 Å on each side of the interface, and the same atoms of each slab alone, for up to three pairs of endings. The values are those of the pair with the highest work of separation less the cost of its two cuts, which is the potential's less what the bare slabs gain in DFT. Band edges are those of the unstrained bulk crystals in HSE06, plus any spin–orbit shift from r²SCAN in VASP, lined up by the atoms' potentials in each slab's middle, and followed to the interface along any field there.", "check_against_measurements": {"summary": "The barriers were compared with published measurements on 249 pairs, whatever face was measured and with a pair's two barriers related by its measured gap, and were 0.45 eV off for electrons and 0.53 for holes (root mean square), with the largest misses on wide gaps. Their differences between two substrates under one metal beat predicting none, though for electrons only narrowly without the gaps of over 5 eV, but those between two metals on one substrate didn't: they were 0.44 eV off against 0.38, though 70% of those measured at 0.2 eV or more had the right sign. The works were compared with those of 62 pairs, mostly from liquid drops on ceramics or glass and then raised by 28% (the median by which the solid metals' calculated surface energies exceed their liquids' measured surface tensions), and were 0.76 J/m² too high on average, most of all on nitrides, SiC and diamond, and their differences were worse than predicting none (1.04 against 0.54 J/m²). The dipole is unchecked. Where two metals' barriers were calculated to differ by 0.65 eV or more, the measured difference was typically a third of that, so a ranking of metals is the calculation's, and may not hold in real contacts. The 25 electron barriers that were calculated at 0.6 eV or less, with 1.5 eV or more for holes, were 0.5 eV too low on average. About a fifth of the library was added after this comparison: most of its magnets, ordered alloys and semimetals, every crystal of over 24 atoms, and those with Pr, Nd or a noble gas. Eleven electron barriers with those metals, seven of them Cr's, were then 0.77 eV off, or 0.43 without Cr on BN, which was 2.2 eV too low. Three more were stopped unfinished.", "properties": {"electron barrier": {"bar": "missed, with an error in a change of substrate of 0.63 eV, against a bar of 0.40 and 1.31 for predicting no change", "least_change_taken_as_resolved": "0.65 eV"}, "hole barrier": {"bar": "missed, with an error in a change of substrate of 0.80 eV, against a bar of 0.40 and 1.71 for predicting no change", "least_change_taken_as_resolved": "0.8 eV"}}, "failed": {"a barrier's change between two metals on one substrate": "an error of 0.44 eV, against a bar of 0.40 and 0.38 for predicting no change", "work of separation": "an error in a change of 1.04 J/m², against a bar of 0.45 and 0.54 for predicting no change"}}, "known_limit": "Against measurements of liquid metals on crystals with a gap, this method's works of separation did worse than predicting no change. They are those of ideal, clean faces, and can be many times the measured ones, above all on diamond, SiC and nitrides.", "warnings": ["Only those faces of Rb₂S₅ that have small cells were tried, so it may have one of lower energy.", "Nothing tests how far the two crystals would react in time, or whether this interface could be grown. Other faces, endings or oxygen contents can give very different values."], "caution": "Some of these results are doubtful; see the notes after them.", "substrate": {"formula": "Rb2S5", "space_group": "P2_12_12_1", "lattice_lengths_A": [6.56, 6.819, 17.492], "face": "(001)", "cells_in_the_ending": 1, "outer_planes_before_relaxing": "S, RbS₂ at 0.7 Å, S at 1.2 Å, RbS at 3.1 Å", "on_the_relaxed_bare_face": "each element's outermost atom lies at a depth of 0.0 Å for S and 0.5 Å for Rb", "hse06_gap_eV": 2.76, "r2scan_rvv10_gap_without_spin_orbit_coupling_eV": 1.99, "spin_orbit_coupling_included": true, "bare_ionisation_energy_eV": 5.16, "bare_electron_affinity_eV": 2.4}, "film": {"formula": "YSi2", "space_group": "P6/mmm", "lattice_lengths_A": [4.067, 4.067, 3.975], "face": "(11-20)", "cells_in_the_ending": 1, "outer_planes_before_relaxing": "YSi₂, YSi₂ at 2.0 Å", "on_the_relaxed_bare_face": "each element's outermost atom lies at a depth of 0.0 Å for Si and 0.3 Å for Y", "note": "The lattice lengths are the unstrained crystal's, and the bare levels the strained film's.", "bare_work_function_eV": 3.77}, "fit": "5 cells of YSi₂(11-20) on 3 of Rb₂S₅(001), with [1-100] along [010], in 134.2 Å² and 216 atoms; the film is strained by −1.0% and −3.2% in the plane and +2.8% along its normal", "values": {"electron_barrier_eV": 1.5, "hole_barrier_eV": 1.26, "work_of_separation_J_per_m2": 0.81, "shortest_distance_across_A": 2.11, "interface_dipole_eV": -0.13}, "standard_errors": {}, "definitions": {"electron_barrier_eV": "The substrate's conduction edge less the Fermi level.", "hole_barrier_eV": "The Fermi level less the substrate's valence edge.", "work_of_separation_J_per_m2": "The energy to part the interface into two relaxed slabs, with the film still strained.", "shortest_distance_across_A": "The shortest distance between an atom of the substrate and one of the film.", "interface_dipole_eV": "How far joining raises the film's levels against the substrate's, from where a common vacuum level puts them."}, "search": ["the learned potential PET-MAD, with D3's dispersion, relaxed 32 placings, and has a work of separation of 0.90 J/m² for this one", "Rb₂S₅ ends, before relaxing and in one cell of its face, in S, RbS₂ at 0.7 Å, S at 1.2 Å, RbS at 3.1 Å", "YSi₂ ends, before relaxing and in one cell of its face, in YSi₂, YSi₂ at 2.0 Å"], "other_endings": [], "bonding": "shortest distance across 2.11 Å (Si–S, the film's atom first); contacts within 1.17 times their covalent radii and 0.7 Å of both atoms' shortest: Si–S 0.7 per nm² at 2.11 Å, Y–S 6.0 per nm² at 2.69–3.25 Å, Si–Rb 4.5 per nm² at 3.57–3.83 Å", "structure": {"cell_A": [[0.0, 6.819, 0.0], [-19.681, 0.0, 0.0], [0.0, 0.0, 50.4]], "symbols": "S Rb S S S S Rb Rb S S S S Rb S S Rb S S S S Rb Rb S S S S Rb S S Rb S S S S Rb Rb S S S S Rb S S Rb S S S S Rb Rb S S S S Rb S S Rb S S S S Rb Rb S S S S Rb S S Rb S S S S Rb Rb S S S S Rb S S Rb S S S S Rb Rb S S S S Rb S S Rb S S S S Rb Rb S S S S Rb S S Rb S S S S Rb Rb S S S S Rb S Y Si Si Y Si Si Y Si Si Y Si Si Y Si Si Y Si Si Y Si Si Y Si Si Y Si Si Y Si Si Y Si Si Y Si Si Y Si Si Y Si Si Y Si Si Y Si Si Y Si Si Y Si Si Y Si Si Y Si Si Y Si Si Y Si Si Y Si Si Y Si Si Y Si Si Y Si Si Y Si Si Y Si Si Y Si Si Y Si Si", "substrate_atoms": 126, "positions_from_the_learned_potential_A": [[-6.98, 2.66, 6.5], [-10.28, 5.05, 7.06], [-10.17, 1.65, 7.08], [-8.2, 1.19, 7.3], [-6.98, 4.34, 7.78], [-12.46, 4.0, 9.48], [-12.34, 0.57, 9.64], [-9.06, 2.84, 10.16], [-9.22, 6.25, 10.37], [-10.29, 5.95, 12.09], [-11.43, 2.27, 12.54], [-6.84, 1.7, 12.63], [-7.06, 5.13, 12.76], [-10.2, 0.79, 13.33], [-9.48, 4.2, 15.24], [-12.62, 1.72, 15.81], [-12.84, 5.11, 15.94], [-8.25, 5.68, 16.03], [-9.39, 2.54, 16.49], [-10.44, 2.86, 18.21], [-10.62, 6.27, 18.41], [-7.34, 3.96, 18.91], [-7.16, 0.55, 19.11], [-12.67, 0.87, 20.83], [-11.53, 4.55, 21.28], [-9.56, 5.11, 21.38], [-9.34, 1.69, 21.51], [-12.76, 6.03, 22.08], [-6.92, 2.62, 23.99], [-10.34, 5.1, 24.56], [-10.12, 1.7, 24.69], [-8.15, 1.14, 24.78], [-7.01, 4.28, 25.23], [-12.47, 4.05, 26.96], [-12.18, 0.63, 27.26], [-9.12, 2.95, 27.71], [-9.16, 6.36, 27.85], [-10.28, 5.44, 29.32], [-12.33, 2.21, 30.77], [-6.43, 2.01, 30.8], [-7.28, 5.47, 30.42], [-9.45, 1.06, 31.86], [-0.42, 2.66, 6.5], [-3.72, 5.05, 7.06], [-3.61, 1.65, 7.08], [-1.64, 1.19, 7.3], [-0.42, 4.34, 7.78], [-5.9, 4.0, 9.48], [-5.78, 0.57, 9.64], [-2.5, 2.84, 10.16], [-2.66, 6.25, 10.37], [-3.73, 5.95, 12.09], [-4.87, 2.27, 12.54], [-0.28, 1.7, 12.63], [-0.5, 5.13, 12.76], [-3.64, 0.79, 13.33], [-2.92, 4.2, 15.24], [-6.06, 1.72, 15.81], [-6.28, 5.11, 15.94], [-1.69, 5.68, 16.03], [-2.83, 2.54, 16.49], [-3.88, 2.86, 18.21], [-4.06, 6.27, 18.41], [-0.78, 3.96, 18.91], [-0.6, 0.55, 19.11], [-6.11, 0.87, 20.83], [-4.97, 4.55, 21.28], [-3.0, 5.11, 21.38], [-2.78, 1.69, 21.51], [-6.2, 6.03, 22.08], [-0.36, 2.62, 23.99], [-3.78, 5.1, 24.56], [-3.56, 1.7, 24.69], [-1.59, 1.14, 24.78], [-0.45, 4.28, 25.23], [-5.95, 3.97, 26.97], [-5.88, 0.57, 27.11], [-2.61, 2.91, 27.67], [-2.6, 6.32, 27.8], [-3.94, 5.73, 29.25], [-4.36, 1.96, 30.9], [-19.39, 1.99, 30.83], [-0.46, 5.39, 30.31], [-3.67, 6.75, 31.02], [-13.54, 2.66, 6.5], [-16.84, 5.05, 7.06], [-16.73, 1.65, 7.08], [-14.76, 1.19, 7.3], [-13.54, 4.34, 7.78], [-19.02, 4.0, 9.48], [-18.9, 0.57, 9.64], [-15.62, 2.84, 10.16], [-15.78, 6.25, 10.37], [-16.85, 5.95, 12.09], [-17.99, 2.27, 12.54], [-13.4, 1.7, 12.63], [-13.62, 5.13, 12.76], [-16.76, 0.79, 13.33], [-16.04, 4.2, 15.24], [-19.18, 1.72, 15.81], [-19.4, 5.11, 15.94], [-14.81, 5.68, 16.03], [-15.95, 2.54, 16.49], [-17.0, 2.86, 18.21], [-17.18, 6.27, 18.41], [-13.9, 3.96, 18.91], [-13.72, 0.55, 19.11], [-19.23, 0.87, 20.83], [-18.09, 4.55, 21.28], [-16.12, 5.11, 21.38], [-15.9, 1.69, 21.51], [-19.32, 6.03, 22.08], [-13.48, 2.62, 23.99], [-16.9, 5.1, 24.56], [-16.68, 1.7, 24.69], [-14.71, 1.14, 24.78], [-13.57, 4.28, 25.23], [-19.11, 4.0, 27.0], [-18.85, 0.64, 27.05], [-15.59, 2.89, 27.63], [-15.71, 6.28, 27.7], [-17.03, 5.56, 29.08], [-17.33, 1.75, 30.67], [-14.4, 2.43, 30.73], [-13.44, 5.57, 30.18], [-16.84, 6.54, 30.94], [-15.44, 5.58, 43.63], [-17.41, 3.36, 43.9], [-17.41, 0.98, 43.89], [-15.44, 2.17, 41.79], [-17.41, 6.75, 41.78], [-17.41, 4.4, 41.78], [-15.44, 5.57, 39.69], [-17.41, 3.31, 39.72], [-17.41, 1.02, 39.72], [-15.44, 2.17, 37.7], [-17.42, 6.73, 37.67], [-17.41, 4.41, 37.65], [-15.44, 5.58, 35.64], [-17.37, 3.33, 35.57], [-17.39, 1.02, 35.61], [-15.46, 2.18, 33.17], [-17.4, 6.74, 33.58], [-17.41, 4.4, 33.5], [-19.38, 5.58, 43.63], [-1.67, 3.36, 43.9], [-1.67, 0.98, 43.89], [-19.38, 2.17, 41.79], [-1.67, 6.75, 41.78], [-1.67, 4.4, 41.78], [-19.38, 5.57, 39.69], [-1.67, 3.31, 39.72], [-1.66, 1.02, 39.72], [-19.38, 2.17, 37.69], [-1.66, 6.72, 37.68], [-1.66, 4.42, 37.67], [-19.38, 5.57, 35.63], [-1.65, 3.34, 35.6], [-1.65, 1.01, 35.62], [-19.38, 2.15, 33.55], [-1.72, 6.76, 33.55], [-1.73, 4.41, 33.51], [-3.64, 5.58, 43.63], [-5.6, 3.36, 43.9], [-5.6, 0.98, 43.89], [-3.64, 2.17, 41.79], [-5.6, 6.75, 41.78], [-5.6, 4.4, 41.78], [-3.63, 5.57, 39.69], [-5.6, 3.31, 39.72], [-5.6, 1.02, 39.72], [-3.63, 2.17, 37.69], [-5.6, 6.73, 37.68], [-5.6, 4.42, 37.68], [-3.63, 5.59, 35.67], [-5.62, 3.34, 35.61], [-5.63, 1.02, 35.63], [-3.65, 2.17, 33.7], [-5.55, 6.74, 33.58], [-5.53, 4.42, 33.55], [-7.57, 5.58, 43.63], [-9.54, 3.36, 43.9], [-9.54, 0.98, 43.89], [-7.57, 2.17, 41.79], [-9.54, 6.75, 41.78], [-9.54, 4.4, 41.78], [-7.57, 5.57, 39.69], [-9.54, 3.31, 39.72], [-9.53, 1.02, 39.72], [-7.59, 2.18, 37.68], [-9.54, 6.74, 37.62], [-9.54, 4.42, 37.63], [-7.56, 5.57, 35.66], [-9.54, 3.35, 35.49], [-9.53, 1.02, 35.53], [-7.48, 2.15, 33.43], [-9.55, 6.64, 33.57], [-9.5, 4.36, 33.37], [-11.51, 5.58, 43.63], [-13.47, 3.36, 43.9], [-13.48, 0.98, 43.89], [-11.51, 2.17, 41.79], [-13.48, 6.75, 41.78], [-13.48, 4.4, 41.78], [-11.51, 5.57, 39.69], [-13.47, 3.31, 39.72], [-13.47, 1.02, 39.72], [-11.5, 2.17, 37.66], [-13.47, 6.74, 37.65], [-13.47, 4.42, 37.66], [-11.52, 5.58, 35.63], [-13.5, 3.33, 35.57], [-13.51, 1.02, 35.58], [-11.54, 2.18, 33.32], [-13.48, 6.75, 33.53], [-13.5, 4.43, 33.54]], "relaxed_positions_A": [[-6.98, 2.66, 6.5], [-10.28, 5.05, 7.06], [-10.17, 1.65, 7.08], [-8.2, 1.19, 7.3], [-6.98, 4.34, 7.78], [-12.46, 4.0, 9.48], [-12.34, 0.57, 9.64], [-9.06, 2.84, 10.16], [-9.22, 6.25, 10.37], [-10.29, 5.95, 12.09], [-11.43, 2.27, 12.54], [-6.84, 1.7, 12.63], [-7.06, 5.13, 12.76], [-10.2, 0.79, 13.33], [-9.48, 4.2, 15.24], [-12.62, 1.72, 15.81], [-12.84, 5.11, 15.94], [-8.25, 5.68, 16.03], [-9.39, 2.54, 16.49], [-10.44, 2.86, 18.21], [-10.62, 6.27, 18.41], [-7.34, 3.96, 18.91], [-7.16, 0.55, 19.11], [-12.67, 0.87, 20.83], [-11.53, 4.55, 21.28], [-9.56, 5.11, 21.38], [-9.34, 1.69, 21.51], [-12.76, 6.03, 22.08], [-6.92, 2.62, 23.99], [-10.34, 5.1, 24.56], [-10.12, 1.7, 24.69], [-8.15, 1.14, 24.78], [-7.01, 4.28, 25.23], [-12.48, 4.05, 26.97], [-12.14, 0.63, 27.3], [-9.14, 2.95, 27.71], [-9.13, 6.37, 27.84], [-10.27, 5.45, 29.32], [-12.35, 2.13, 30.72], [-6.39, 1.96, 30.73], [-7.27, 5.44, 30.41], [-9.44, 1.0, 31.84], [-0.42, 2.66, 6.5], [-3.72, 5.05, 7.06], [-3.61, 1.65, 7.08], [-1.64, 1.19, 7.3], [-0.42, 4.34, 7.78], [-5.9, 4.0, 9.48], [-5.78, 0.57, 9.64], [-2.5, 2.84, 10.16], [-2.66, 6.25, 10.37], [-3.73, 5.95, 12.09], [-4.87, 2.27, 12.54], [-0.28, 1.7, 12.63], [-0.5, 5.13, 12.76], [-3.64, 0.79, 13.33], [-2.92, 4.2, 15.24], [-6.06, 1.72, 15.81], [-6.28, 5.11, 15.94], [-1.69, 5.68, 16.03], [-2.83, 2.54, 16.49], [-3.88, 2.86, 18.21], [-4.06, 6.27, 18.41], [-0.78, 3.96, 18.91], [-0.6, 0.55, 19.11], [-6.11, 0.87, 20.83], [-4.97, 4.55, 21.28], [-3.0, 5.11, 21.38], [-2.78, 1.69, 21.51], [-6.2, 6.03, 22.08], [-0.36, 2.62, 23.99], [-3.78, 5.1, 24.56], [-3.56, 1.7, 24.69], [-1.59, 1.14, 24.78], [-0.45, 4.28, 25.23], [-5.97, 3.97, 26.98], [-5.91, 0.58, 27.13], [-2.64, 2.92, 27.65], [-2.6, 6.36, 27.75], [-3.94, 5.72, 29.17], [-4.33, 1.9, 30.83], [-19.38, 1.92, 30.8], [-0.44, 5.36, 30.32], [-3.68, 6.68, 30.98], [-13.54, 2.66, 6.5], [-16.84, 5.05, 7.06], [-16.73, 1.65, 7.08], [-14.76, 1.19, 7.3], [-13.54, 4.34, 7.78], [-19.02, 4.0, 9.48], [-18.9, 0.57, 9.64], [-15.62, 2.84, 10.16], [-15.78, 6.25, 10.37], [-16.85, 5.95, 12.09], [-17.99, 2.27, 12.54], [-13.4, 1.7, 12.63], [-13.62, 5.13, 12.76], [-16.76, 0.79, 13.33], [-16.04, 4.2, 15.24], [-19.18, 1.72, 15.81], [-19.4, 5.11, 15.94], [-14.81, 5.68, 16.03], [-15.95, 2.54, 16.49], [-17.0, 2.86, 18.21], [-17.18, 6.27, 18.41], [-13.9, 3.96, 18.91], [-13.72, 0.55, 19.11], [-19.23, 0.87, 20.83], [-18.09, 4.55, 21.28], [-16.12, 5.11, 21.38], [-15.9, 1.69, 21.51], [-19.32, 6.03, 22.08], [-13.48, 2.62, 23.99], [-16.9, 5.1, 24.56], [-16.68, 1.7, 24.69], [-14.71, 1.14, 24.78], [-13.57, 4.28, 25.23], [-19.14, 3.99, 27.01], [-18.84, 0.65, 27.06], [-15.57, 2.9, 27.64], [-15.72, 6.29, 27.64], [-17.05, 5.58, 29.02], [-17.32, 1.74, 30.58], [-14.42, 2.43, 30.74], [-13.41, 5.55, 30.16], [-16.81, 6.53, 30.88], [-15.44, 5.63, 43.6], [-17.41, 3.4, 43.86], [-17.41, 1.03, 43.86], [-15.44, 2.21, 41.75], [-17.41, 6.8, 41.75], [-17.41, 4.44, 41.75], [-15.44, 5.62, 39.66], [-17.41, 3.36, 39.69], [-17.41, 1.06, 39.69], [-15.44, 2.2, 37.69], [-17.41, 6.74, 37.66], [-17.41, 4.45, 37.63], [-15.45, 5.59, 35.62], [-17.38, 3.33, 35.57], [-17.38, 1.02, 35.61], [-15.46, 2.17, 33.21], [-17.42, 6.74, 33.58], [-17.42, 4.39, 33.51], [-19.38, 5.63, 43.6], [-1.67, 3.4, 43.86], [-1.67, 1.03, 43.86], [-19.38, 2.21, 41.75], [-1.67, 6.8, 41.75], [-1.67, 4.44, 41.75], [-19.38, 5.62, 39.66], [-1.67, 3.36, 39.69], [-1.66, 1.06, 39.69], [-19.37, 2.2, 37.69], [-1.65, 6.74, 37.66], [-1.66, 4.44, 37.64], [-19.37, 5.58, 35.62], [-1.65, 3.33, 35.59], [-1.65, 1.01, 35.62], [-19.4, 2.15, 33.58], [-1.69, 6.76, 33.55], [-1.71, 4.41, 33.52], [-3.64, 5.63, 43.6], [-5.6, 3.4, 43.86], [-5.6, 1.03, 43.86], [-3.63, 2.21, 41.75], [-5.6, 6.8, 41.75], [-5.6, 4.44, 41.75], [-3.63, 5.62, 39.66], [-5.6, 3.36, 39.69], [-5.6, 1.06, 39.69], [-3.63, 2.19, 37.7], [-5.61, 6.74, 37.67], [-5.61, 4.45, 37.64], [-3.63, 5.58, 35.66], [-5.61, 3.33, 35.61], [-5.62, 1.01, 35.62], [-3.64, 2.16, 33.71], [-5.56, 6.72, 33.59], [-5.55, 4.39, 33.54], [-7.57, 5.63, 43.6], [-9.54, 3.4, 43.86], [-9.54, 1.03, 43.86], [-7.57, 2.21, 41.75], [-9.54, 6.8, 41.75], [-9.54, 4.44, 41.75], [-7.57, 5.62, 39.66], [-9.54, 3.36, 39.69], [-9.53, 1.06, 39.69], [-7.58, 2.19, 37.68], [-9.54, 6.78, 37.6], [-9.54, 4.46, 37.61], [-7.57, 5.57, 35.63], [-9.55, 3.35, 35.52], [-9.54, 1.04, 35.52], [-7.49, 2.11, 33.43], [-9.54, 6.59, 33.57], [-9.51, 4.32, 33.4], [-11.51, 5.63, 43.6], [-13.47, 3.4, 43.86], [-13.48, 1.03, 43.86], [-11.51, 2.21, 41.75], [-13.48, 6.8, 41.75], [-13.48, 4.44, 41.75], [-11.51, 5.62, 39.66], [-13.47, 3.36, 39.69], [-13.47, 1.06, 39.69], [-11.5, 2.2, 37.67], [-13.48, 6.76, 37.63], [-13.47, 4.47, 37.63], [-11.52, 5.59, 35.6], [-13.5, 3.33, 35.58], [-13.49, 1.03, 35.55], [-11.54, 2.13, 33.29], [-13.51, 6.73, 33.52], [-13.49, 4.4, 33.54]], "largest_force_eV_per_A": 0.025}, "notes_on_the_results": {"warnings": ["The joined cell has rearranged, moving an atom of S in Rb₂S₅ by 1.4 Å, and another search could end elsewhere.", "The crystals have begun to react or mix, and the values include that. These atoms have lost at least half of their shortest bonds to their own crystal, and are bonded to the other: 1 S of Rb₂S₅ (from S to Y) and 1 S of Rb₂S₅ (from S to Si)."]}, "run_times": ["structure search with the learned potential PET-MAD and D3 (216 atoms): 452 s on 16 vCPUs (Intel Xeon).", "r²SCAN+rVV10 potentials and edges of a bulk crystal in our DFT code (28 atoms): 16 s on 16 vCPUs (AMD EPYC).", "HSE06 band edges of a bulk crystal in our DFT code (28 atoms): 35 s on 60 vCPUs (Intel Xeon).", "r²SCAN+rVV10 relaxation of a slab in our DFT code, 3 runs (90 to 216 atoms): 200 to 1,494 s each on 16 vCPUs (Intel Xeon).", "r²SCAN+rVV10 single point of a slab in our DFT code (216 atoms): 570 s on 60 vCPUs (Intel Xeon).", "r²SCAN+rVV10 single point of a slab in our DFT code, 2 runs (90 to 126 atoms): 122 to 249 s each on 16 vCPUs (Intel Xeon)."]}